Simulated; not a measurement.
{"series": "Adsorption of AcOH on amorphous Al₂O₃", "what_changes": "how the surface is ended", "about": "These values are gathered from the members' own records, and the series may have further members that aren't given here. A pair of members is compared in the methods that have both. The methods disagree on it if two put it in opposite orders, each by more than any stated margin, and it's otherwise too close to tell if one is within that margin. Signs are counted likewise. A percentage is null where the mean size is within the margin. Agreement between methods doesn't show that they're right.", "quantities": [{"quantity": "adsorption energy, in eV", "methods_and_checks": ["Plane-wave PAW DFT, with one adsorbate in a periodic slab's cell. A learned potential proposed the poses, r²SCAN+rVV10 relaxed the best, and the other functionals took its lowest structure, which they relaxed again on metals and left as it was elsewhere, so another form may be lower in them. Each value is for the lowest structure found in which the adsorbate stays whole, counted from the clean slab and the free adsorbate, and is negative for binding. A member that reacted in every start, or in effect in its lowest structure, is missing. Reactions weren't searched for and no barrier was calculated, so a member with no remark on a lower product may be only metastable too. Members can also differ in their cell, as each one's coverage shows, and unlike surfaces in their slab's thickness and in how fully they're ended."], "members": [{"member": "bare amorphous Al₂O₃", "note": "0.9 per nm²; O bonded to the surface's Al at 1.89 Å, hydrogen-bonded; the search also met a lower product of a reaction, at -2.47 eV in r²SCAN+rVV10; its class is unchecked against measurements. ", "r²SCAN+rVV10": -1.95, "rev-vdW-DF2": -1.76, "RPBE-D3": -1.53, "HSE06-D3": -1.87, "ωB97M-V": -1.87}, {"member": "amorphous Al₂O₃ with 7.2 F per nm²", "note": "0.9 per nm²; O bonded to the surface's Al at 1.87 Å, hydrogen-bonded; counted from a metastable form of the clean slab; its class is unchecked against measurements", "r²SCAN+rVV10": -1.86, "rev-vdW-DF2": -1.69, "RPBE-D3": -1.53, "HSE06-D3": -1.76, "ωB97M-V": -1.81}, {"member": "amorphous Al₂O₃ with 7.2 OH per nm²", "note": "0.9 per nm²; O bonded to the surface's Al at 1.90 Å, hydrogen-bonded; counted from a metastable form of the clean slab; its class is unchecked against measurements", "r²SCAN+rVV10": -1.43, "rev-vdW-DF2": -1.28, "RPBE-D3": -1.12, "HSE06-D3": -1.33, "ωB97M-V": -1.34}], "agreement": {"margin": 0.05, "all methods": {"on_each_member's_sign": {"agree": 3, "disagree": 0}, "on_each_pair's_order": {"agree": 2, "disagree": 0, "too_close_to_tell": 1}}, "rev-vdW-DF2 against r²SCAN+rVV10": {"on_each_member's_sign": {"agree": 3, "disagree": 0}, "on_each_pair's_order": {"agree": 3, "disagree": 0}, "mean_difference": 0.17, "mean_absolute_difference_as_percent_of_the_mean_size": 9.7, "mean_absolute_difference_in_changes_between_members_as_percent_of_their_mean_size": 7.7}, "RPBE-D3 against r²SCAN+rVV10": {"on_each_member's_sign": {"agree": 3, "disagree": 0}, "on_each_pair's_order": {"agree": 2, "disagree": 0, "too_close_to_tell": 1}, "mean_difference": 0.353, "mean_absolute_difference_as_percent_of_the_mean_size": 20.2, "mean_absolute_difference_in_changes_between_members_as_percent_of_their_mean_size": 21.2}, "HSE06-D3 against r²SCAN+rVV10": {"on_each_member's_sign": {"agree": 3, "disagree": 0}, "on_each_pair's_order": {"agree": 3, "disagree": 0}, "mean_difference": 0.0933, "mean_absolute_difference_as_percent_of_the_mean_size": 5.3, "mean_absolute_difference_in_changes_between_members_as_percent_of_their_mean_size": 3.8}, "ωB97M-V against r²SCAN+rVV10": {"on_each_member's_sign": {"agree": 3, "disagree": 0}, "on_each_pair's_order": {"agree": 3, "disagree": 0}, "mean_difference": 0.0733, "mean_absolute_difference_as_percent_of_the_mean_size": 4.2, "mean_absolute_difference_in_changes_between_members_as_percent_of_their_mean_size": 7.7}}}]}